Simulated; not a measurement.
{"title": "H dissolved in TiC, between its sites and at its vacancies", "series": ["H in conducting carbides, at vacancies", "H in conducting carbides, between the sites", "Light impurities in TiC, at C vacancies", "Light impurities in TiC, at Ti vacancies", "Light impurities in TiC, between the sites"], "method": "Plane-wave PAW DFT in VASP 6.6.1, in a neutral periodic cell of the ideal crystal, of fixed size, with no spin–orbit coupling. The supercells have no spin, though PBEsol tested the guest's main structures for a moment. The learned potentials PET-OMat-S 1.0 and PET-MAD-S 1.6 proposed structures and shaped the optimiser's steps, and give none of the values. r²SCAN relaxed them with quicker settings: a coarse 2×2×2 k-mesh, a smearing of 0.2 eV, a cutoff of 400 eV, and softer PAW datasets, some with fewer semicore shells. Those also gave the guest's force constants, by central differences with the host held still. Its final energies are single points at 500 eV, with the recommended or harder datasets, on a 5×5×5 mesh in the coarse mesh's density (Harris's energy), extrapolated from a smearing of 0.1 eV to none. For those each structure was given any symmetry that it had within 0.1 Å, and stretched to those datasets' lattice, which was relaxed at 800 eV. r²SCAN+rVV10, PBEsol and RPBE gave single points at those structures on the coarse mesh, stretched to each one's own lattice (for r²SCAN+rVV10 only to first order, by the pressure), and take r²SCAN's correction for the mesh and its force constants. Each relaxed its own gases and elements.", "search": "Each potential relaxed the guest from starts all over the crystal and within 2.8 Å of each vacancy, and shook the lowest forms. Forms with a neighbour of another element in the vacancy, and the guest at that neighbour's site, were also sought. r²SCAN screened the unlike low ones by single points, and relaxed the likeliest. A lower form can be missed, and the guest meets no other defect or guest. Twenty random cases were searched again, harder and from another seed but with the same potentials. They gave no lower interstitial, and one trap that was 0.04 eV lower. ", "definitions": "A solution energy is that of putting one guest atom in the crystal, in the lowest form found, and is positive where that costs energy. It's static unless it has the zero-point energies, of the guest and the gas alone. At a vacancy the guest may take the empty site or lie beside it, and the removed atom joins its own pure element (diamond; hexagonal close-packed Ti), so those energies are lower in a crystal that is poor in that element, and the sites are not for one equilibrium. A binding energy is that gained when an interstitial guest meets a vacancy that is already there. A solubility is the guests per host atom in equilibrium with 1 bar of each named gas, for an ideal gas and guests that don't meet. Above about −2 it only says how far the guest's activity must fall for the solution to be dilute, and any compound that the guest forms with the host would cap it. Values at a temperature count the guest's own harmonic vibrations and its equivalent places, but not the host's vibrations, expansion, melting or changes of phase, which can be worth a decade or two. A relaxation volume is the defect's swelling of the crystal at a fixed shape: the rise in the cell's pressure times its volume, over the bulk modulus for an even scaling of the perfect crystal. A free crystal's can differ much where the crystal is anisotropic or its atoms shift under pressure, and a small one even in sign. The strain energy is roughly what the even swelling would release, and hasn't been taken off.", "known_errors": "We found no sound measurement for this sort of guest and host, so these values are unchecked. In tests, a still finer mesh moved solution and binding energies by up to 0.07 eV (6%) in eight cases, harder datasets at 600 eV by up to 0.04 eV (1%) in six, and a self-consistent density moved five solution energies by up to 0.03 eV (1%). Seventeen metals' vacancies were within 3% of a second program's. The fine mesh's own correction can be 0.6 eV (20 to 60%), so the other methods, which borrow it, aren't wholly independent. The cell's size wasn't tested. Relaxation volumes come from the coarse mesh, and were up to 12% off for five interstitials, and probably about 20% for copper's vacancy, though one doubtful test gave 50%.", "host": {"name": "TiC", "structure": "rock salt", "space_group": "Fm-3m (225)", "r²SCAN lattice constants, Å": [4.333, 4.333, 4.333], "r²SCAN bulk modulus, under a uniform stretch with no relaxation, GPa": 262, "supercell": "128 sites, about 12 Å or more from their images", "formation energy, eV per atom": {"r²SCAN": -1.03, "r²SCAN+rVV10": -1.05, "PBEsol": -0.92, "RPBE": -0.87}, "r²SCAN mean Bader charges, e": {"Ti": 1.76, "C": -1.76}}, "forms": {"as an interstitial": {"solution energy, eV": {"from H₂ gas": {"static": {"r²SCAN": 0.95, "r²SCAN+rVV10": 0.92, "PBEsol": 0.81, "RPBE": 1.07}, "with zero-point energies": {"r²SCAN": 1.12, "r²SCAN+rVV10": 1.09, "PBEsol": 0.99, "RPBE": 1.24}}}, "agreement": "r²SCAN, r²SCAN+rVV10, PBEsol and RPBE put the static solution energy from H₂ gas from 0.81 to 1.07 eV, a spread of 27% of r²SCAN's value.", "log₁₀ of the solubility in this form": {"under H₂": {"100 °C": {"r²SCAN": -17.3, "r²SCAN+rVV10": -17.0, "PBEsol": -15.6, "RPBE": -19.0}, "400 °C": {"r²SCAN": -11.0, "r²SCAN+rVV10": -10.8, "PBEsol": -10.0, "RPBE": -11.9}, "800 °C": {"r²SCAN": -8.1, "r²SCAN+rVV10": -8.0, "PBEsol": -7.5, "RPBE": -8.7}}}, "r²SCAN's lowest form": {"form": "The guest lies 1.09 Å from the nearest site, which is one of C.", "guest's nearest atoms' distances, Å": {"C": [1.14]}, "guest's Bader charge, e": -0.19, "guest's Bader volume, Å³": 2.6, "quanta of the guest's vibrations, meV": [164, 164, 284], "relaxation volume, Å³": 2.3, "strain energy of the fixed cell, eV": 0.0, "atoms around the guest (x y z from it, Å)": "C -0.66 0.66 -0.66; Ti -0.66 -1.62 -0.66; Ti -0.66 0.66 1.62; Ti 1.62 0.66 -0.66; C 1.54 0.63 1.54; C 1.54 -1.54 -0.63; C -0.63 -1.54 1.54; Ti 1.54 -1.54 1.54; Ti -2.81 0.62 -0.62; Ti -0.62 0.62 -2.81; Ti -0.62 2.81 -0.62; C -0.63 2.80 1.55; C -0.63 -1.55 -2.80; C 1.55 2.80 -0.63; C 1.55 0.63 -2.80; C -2.80 -1.55 -0.63; C -2.80 0.63 1.55"}}, "at the C vacancy": {"lone vacancy's formation energy, eV": {"r²SCAN": 0.85, "r²SCAN+rVV10": 0.93, "PBEsol": 0.69, "RPBE": 0.52}, "solution energy, with the making of the vacancy, eV": {"from H₂ gas": {"static": {"r²SCAN": -0.14, "r²SCAN+rVV10": -0.11, "PBEsol": -0.38, "RPBE": -0.2}, "with zero-point energies": {"r²SCAN": -0.12, "r²SCAN+rVV10": -0.1, "PBEsol": -0.36, "RPBE": -0.18}}}, "binding energy, eV": {"static": {"r²SCAN": 1.94, "r²SCAN+rVV10": 1.97, "PBEsol": 1.88, "RPBE": 1.79}, "with zero-point energies": {"r²SCAN": 2.09, "r²SCAN+rVV10": 2.12, "PBEsol": 2.04, "RPBE": 1.95}}, "agreement": "r²SCAN, r²SCAN+rVV10, PBEsol and RPBE put the static binding energy from 1.79 to 1.97 eV, a spread of 9% of r²SCAN's value.", "log₁₀ of the vacancies per host atom that would trap half of the guests": {"100 °C": {"r²SCAN": -27.7, "r²SCAN+rVV10": -28.1, "PBEsol": -27.0, "RPBE": -25.8}, "400 °C": {"r²SCAN": -15.3, "r²SCAN+rVV10": -15.5, "PBEsol": -14.9, "RPBE": -14.2}, "800 °C": {"r²SCAN": -9.6, "r²SCAN+rVV10": -9.7, "PBEsol": -9.3, "RPBE": -8.9}}, "in r²SCAN": {"form": "The guest is on a site of C, 0.0 Å from its centre.", "guest's nearest atoms' distances, Å": {"Ti": [2.28, 2.28, 2.28, 2.28, 2.28, 2.28]}, "guest's Bader charge, e": -0.69, "guest's Bader volume, Å³": 7.6, "quanta of the guest's vibrations, meV": [99, 99, 99], "relaxation volume, Å³": 0.0, "strain energy of the fixed cell, eV": 0.0, "atoms around the guest (x y z from it, Å)": "Ti -2.28 0.00 0.00; Ti 0.00 -2.28 0.00; Ti 0.00 0.00 2.28; Ti 0.00 0.00 -2.28; Ti 0.00 2.28 0.00; Ti 2.28 0.00 0.00; C 0.00 2.15 2.15; C 0.00 -2.15 -2.15; C 2.15 0.00 2.15; C 2.15 -2.15 0.00; C -2.15 0.00 -2.15; C -2.15 2.15 0.00; C 2.15 2.15 0.00; C 2.15 0.00 -2.15; C 0.00 2.15 -2.15; C -2.15 -2.15 0.00; C -2.15 0.00 2.15; C 0.00 -2.15 2.15"}}, "at the Ti vacancy": {"lone vacancy's formation energy, eV": {"r²SCAN": 6.5, "r²SCAN+rVV10": 6.71, "PBEsol": 5.8, "RPBE": 5.32}, "solution energy, with the making of the vacancy, eV": {"from H₂ gas": {"static": {"r²SCAN": 5.66, "r²SCAN+rVV10": 5.81, "PBEsol": 4.92, "RPBE": 4.76}, "with zero-point energies": {"r²SCAN": 5.69, "r²SCAN+rVV10": 5.84, "PBEsol": 4.96, "RPBE": 4.79}}}, "binding energy, eV": {"static": {"r²SCAN": 1.79, "r²SCAN+rVV10": 1.82, "PBEsol": 1.69, "RPBE": 1.63}, "with zero-point energies": {"r²SCAN": 1.93, "r²SCAN+rVV10": 1.96, "PBEsol": 1.83, "RPBE": 1.77}}, "agreement": "r²SCAN, r²SCAN+rVV10, PBEsol and RPBE put the static binding energy from 1.63 to 1.82 eV, a spread of 11% of r²SCAN's value.", "log₁₀ of the vacancies per host atom that would trap half of the guests": {"100 °C": {"r²SCAN": -25.8, "r²SCAN+rVV10": -26.2, "PBEsol": -24.5, "RPBE": -23.7}, "400 °C": {"r²SCAN": -14.3, "r²SCAN+rVV10": -14.5, "PBEsol": -13.6, "RPBE": -13.1}, "800 °C": {"r²SCAN": -9.1, "r²SCAN+rVV10": -9.2, "PBEsol": -8.6, "RPBE": -8.3}}, "the lone vacancy, in r²SCAN": "Its lowest form found isn't the plain one. Sites with no atom of their own within 0.7 Å: Ti (0.0 Å from the emptied site), C (2.2 Å from the emptied site), C (2.2 Å from the emptied site). An atom of C (0.8 Å from the emptied site) lies off the sites, or shares one. An atom of C (0.8 Å from the emptied site) lies off the sites, or shares one.", "in r²SCAN": {"form": "The guest is on a site of C, 0.28 Å from its centre. Sites with no atom of their own within 0.7 Å: Ti (2.4 Å from the guest), C (4.6 Å from the guest). An atom of C (2.7 Å from the guest) lies off the sites, or shares one. An atom of C (2.7 Å from the guest) lies off the sites, or shares one.", "guest's nearest atoms' distances, Å": {"Ti": [1.99, 2.28, 2.28, 2.28, 2.28]}, "guest's Bader charge, e": -0.65, "guest's Bader volume, Å³": 7.2, "quanta of the guest's vibrations, meV": [90, 92, 149], "relaxation volume, Å³": -1.8, "strain energy of the fixed cell, eV": 0.0, "atoms around the guest (x y z from it, Å)": "Ti 0.00 0.00 -1.99; Ti -0.01 -2.26 0.26; Ti -2.26 -0.01 0.26; Ti 2.26 0.01 0.26; Ti 0.01 2.26 0.26; C -0.53 -0.53 2.58; C 0.53 0.53 2.58; C -2.16 0.00 -1.88; C 0.00 -2.16 -1.88; C 0.00 2.16 -1.88; C 2.16 0.00 -1.88; C 2.13 -2.13 0.29; C -2.13 2.13 0.29; C 2.15 2.15 0.28; C -2.15 -2.15 0.28; C 1.94 0.05 2.46; C 0.05 1.94 2.46; C -0.05 -1.94 2.46; C -1.94 -0.05 2.46"}}}, "run_times": ["a perfect crystal, relaxed in r²SCAN in VASP, 4 runs (2 atoms): 58 to 251 s each on 32 vCPUs (AMD EPYC).", "a perfect crystal, relaxed in PBEsol in VASP, 3 runs (2 atoms): 49 to 151 s each on 32 vCPUs (AMD EPYC, Intel Xeon).", "a perfect crystal, relaxed in RPBE in VASP, 3 runs (2 atoms): 35 to 138 s each on 32 vCPUs (AMD EPYC, Intel Xeon).", "a perfect crystal, relaxed in r²SCAN+rVV10 in VASP, 3 runs (2 atoms): 68 to 262 s each on 32 vCPUs (AMD EPYC, Intel Xeon).", "a reference gas, relaxed in r²SCAN in VASP, with its vibrations (2 atoms): 197 s on 16 vCPUs (AMD EPYC).", "a reference gas, relaxed in PBEsol in VASP, with its vibrations (2 atoms): 195 s on 16 vCPUs (AMD EPYC).", "a reference gas, relaxed in RPBE in VASP, with its vibrations (2 atoms): 90 s on 16 vCPUs (AMD EPYC).", "a reference gas, relaxed in r²SCAN+rVV10 in VASP, with its vibrations (2 atoms): 550 s on 16 vCPUs (AMD EPYC).", "single points in r²SCAN and r²SCAN+rVV10 in VASP, with Bader charges by critic2, and r²SCAN's levels on the fine mesh, 7 runs (127 to 129 atoms): 1,778 to 7,783 s each on 32 vCPUs (AMD EPYC, Intel Xeon).", "a PBEsol single point in VASP, on the coarse mesh, 7 runs (127 to 129 atoms): 646 to 1,112 s each on 16 vCPUs (AMD EPYC, Intel Xeon).", "a RPBE single point in VASP, on the coarse mesh, 7 runs (127 to 129 atoms): 756 to 1,207 s each on 16 vCPUs (AMD EPYC, Intel Xeon).", "a search for forms and paths with the learned potential PET-OMat-S 1.0, which only proposes structures (129 atoms): 1,430 s on 8 vCPUs (AMD EPYC).", "a search for forms and paths with the learned potential PET-MAD-S 1.6, which only proposes structures (129 atoms): 1,219 s on 8 vCPUs (AMD EPYC).", "the choice of the next runs, with any further paths from the learned potential PET-OMat-S 1.0, 4 runs: 2 to 3 s each on 4 vCPUs (AMD EPYC, Intel Xeon).", "a r²SCAN single point in VASP, to screen a proposed structure, 19 runs (127 to 129 atoms): 460 to 1,391 s each on 16 vCPUs (AMD EPYC, Intel Xeon).", "a r²SCAN relaxation in VASP, with the guest's force constants, 3 runs (128 to 129 atoms): 1,918 to 2,605 s each on 32 vCPUs (AMD EPYC, Intel Xeon).", "a r²SCAN search for a saddle in VASP, with the guest's force constants and a descent to its ends, 2 runs (129 atoms): 3,074 to 3,284 s each on 32 vCPUs (AMD EPYC, Intel Xeon).", "PBEsol single points in VASP, with and without spin, 4 runs (128 to 129 atoms): 1,339 to 1,824 s each on 16 vCPUs (AMD EPYC).", "a search for single sites' forms with the learned potential PET-MAD-S 1.6, which only proposes structures, 2 runs (127 atoms): 496 to 520 s each on 4 vCPUs (AMD EPYC).", "a search for single sites' forms with the learned potential PET-OMat-S 1.0, which only proposes structures, 2 runs (127 atoms): 304 to 370 s each on 4 vCPUs (AMD EPYC).", "a r²SCAN relaxation in VASP, 2 runs (127 atoms): 1,000 to 1,546 s each on 32 vCPUs (AMD EPYC, Intel Xeon).", "a search for the guest's forms at a vacancy with the learned potential PET-OMat-S 1.0, which only proposes structures, 4 runs (128 atoms): 82 to 201 s each on 8 vCPUs (AMD EPYC, Intel Xeon).", "a search for the guest's forms at a vacancy with the learned potential PET-MAD-S 1.6, which only proposes structures, 2 runs (128 atoms): 186 to 224 s each on 8 vCPUs (AMD EPYC)."]}